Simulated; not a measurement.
{"film": "amorphous Ga₂O₃", "defect": "one F in place of an O", "series": "F atoms in place of O in amorphous Ga₂O₃, from site to site", "method": "Plane-wave PAW DFT in our DFT code, at the one k-point (¼, ¼, ¼) and at the film's own fixed lattice. r²SCAN found the structures, with the middle of a smooth cutoff at 330 eV in the searches and then at 540 eV. HSE06, DD-PBE0 and HISS are single points at those structures, at 510 eV. DD-PBE0 has 1/ε∞ = 0.307 of exact exchange, by the film's calculated ε∞, and HISS is a double range-separated hybrid. An even number of electrons was relaxed without spin, and then tested for a lower magnetic state in r²SCAN, but not in the hybrids. \"HSE06, relaxed\" is no single point, but has each structure converged again in HSE06. At each charge DFT relaxed starting structures about the site. Where a first round of those gave a form of the wanted sort, with an even number of electrons, a learned potential proposed more. The lowest form of that sort was taken, which needn't be the lowest in the cell. Where hops were searched, it then settled, step by step, into any lower minimum that it reaches with its charge kept, either over less than 0.2 eV or, if that minimum is no hop away, by a way no higher than its lowest hop. The film wasn't annealed about it. At +1 it's the ion F⁻ at the chosen O's site, or within 2.5 Å of it. At −1, r²SCAN searched for a form that traps two further electrons on metals, of which one lies within 4.2 Å of that site or of the ion. Where there is none, or the level (+1/−1) lies over the conduction edge, it's a shallow donor as far as this search shows, and any such trap is at most metastable. Its starts had the ion at or beside its site, so that form and level are for an ion that has had no time to diffuse away. Parting into a neutral vacancy and a distant ion is often lower, and is estimated apart, where both were calculated. That adds the vacancy's formation energy to that of the added ion that is its cell's lowest in r²SCAN, with no interaction or barrier. Charge 0 wasn't searched, since all three traps of one electron that we tested gave it to the band in a larger cell. A hop moves the defect by over 1.5 Å, or changes which anions are bonded to each other. It keeps its charge all the way, and in r²SCAN has a barrier back of at least 0.15 eV. Ways on which the charge leaves for a band weren't aimed at, and don't count. A move of under 2.5 Å counts only if the ion both loses a metal and gains one. Changing places with an O was hardly searched. A hop may only cross the void that it's in, and leaving that can take several times as much, so the lowest doesn't show how mobile it is. Its hops were aimed at places between the film's atoms. Most leave its own site vacant, though an O may move in. Those by way of a second vacancy, which may be far lower, weren't searched. A hop's barrier is r²SCAN's highest saddle over the start, with no zero-point energy or correction for images. Where it has several, those within 0.1 eV of that one were tested too, and some lower ones, as where its prefactor is large. Its rate adds the waiting time over any of them that lengthens the wait by a quarter or more in some method. An untested one may still be the slowest. A rate is along that one way, and counts no time in any minimum but the start. A hop's end may fall further. A single hop may be undone, so these aren't the activation energies of diffusion. Climbing-image nudged elastic bands (NEBs) ran towards the likeliest neighbouring minima. A saddle was sought at each hump, and any that converged was relaxed down both sides, until saddles, or NEBs with no hump, joined the two ends, or a few rounds had run. The lowest hops found are given, with each sort of end in turn. Rates are from harmonic transition-state theory with quantum modes and no thermal expansion, times Skodje and Truhlar's tunnelling factor for a parabolic barrier. A prefactor is one saddle's rate divided by exp(−barrier/kT), so it includes the zero-point energy, which the barrier leaves out. Every method's rate has r²SCAN's prefactor, in which any other mode within 15 cm⁻¹ of zero counts as 15. The modes are the whole cell's, at the lower cutoff. Structures and charges are r²SCAN's. A way that was still unjoined after a few rounds of NEBs was dropped, unless those put it under every joined hop, in which case more were run. In, Ga and Zn count as bonded to O, F or N within 2.65, 2.35 and 2.5 Å, and to Cl within 0.35 more. Two anions are bonded within 2.1 Å, or 2.3 with Cl. A metal's count of O leaves out an added O₂. Its bond to O is broken or made if it passes that length by 0.15 Å on both sides.", "film's_making": "The film is modelled by 8 cubic, periodic and stoichiometric cells of 180 atoms, with no surface and no hydrogen of their own. A learned potential cooled each from a melt, at 10 K/ps from 1,900 to 700 K, at no pressure. r²SCAN relaxed the cells to zero pressure, though a cube keeps a shear stress of about 1 GPa, and aged them: it put a vacancy (neutral, and +2) or a proton at each O, or a hydride beside each metal atom, relaxed, undid that and relaxed again, and kept any form that was over 0.04 eV lower with no O–O or metal–metal bond. A wider search can still find lower ones. A sputtered or ALD film isn't made so, and its structure may differ.", "known_errors": "At 14 sites of seven such defects in two compositions, r²SCAN's search was repeated with about twice the starts and paths. Two, of F and Cl in an O's place, found lower starts and hadn't ended. Of the others' 14 lowest barriers, eight stayed within 0.05 eV, and six fell, by 3 to 23%, so a lower hop is often missed. Converged again in cells four times as large, in r²SCAN at the lower cutoff, 13 barriers moved by 0.06 eV (root mean square; 4% of their mean), and one of them by about 20%. Another, which moves 26 atoms, didn't converge there. At the same structures, 94 r²SCAN barriers, none of them O₂'s, differed in VASP by 0.05 eV (root mean square; 4% of their mean), and the oxide ion's by 9%. Against the RPA at the same structures, 131 barriers of F, Cl, N₂ and the oxide ion differed by 8% in r²SCAN, 4% in HSE06, 5% in DD-PBE0 and 14% in HISS (root mean squares, over their mean of 1.3 eV). These defects' prefactors weren't tested, and nor was the harmonic approximation.", "lab_check": "We know of no measured barrier or rate that is surely this defect's, so these values are unchecked.", "cell": {"atoms": "Ga72 O108", "side_Å": 12.88, "film's_density_g/cm³": 5.26}, "site": "cell 2, site 148 (Ga3), an O that was chosen at random, apart from its cell's others", "charges": [{"charge": "+1", "start": {"it_is": "a fluoride ion", "its_anions": [{"atom": "F", "its_metals_(and_how_many_O_each_has)": "Ga at 1.97 Å (4 O), Ga at 1.99 Å (4 O), Ga at 2.18 Å (4 O)", "Bader_charge_e": -0.79}]}, "search": "18 relaxations at neighbouring places, 12 NEBs and 13 saddles, some of which may be the same", "hops": [{"hop": "F moves to another place", "its_move_Å": 1.79, "its_metals": {"kept": "Ga", "lost": "Ga2", "gained": "Ga2"}, "from_its_site_at_the_start_and_the_end_Å": [0.0, 1.8], "an_O_ends_within_1_Å_of_where_it_was": true, "saddles_on_the_way": 2, "film's_change": {"furthest_move": "O by 2.50 Å", "move_over_0.5_Å": "2 O, 1 F and 1 Ga", "bonds_broken": "2 Ga–O", "bonds_made": "2 Ga–O"}, "saddle": {"its_unstable_mode_moves_most": "O", "its_anions": [{"atom": "F", "its_metals_(and_how_many_O_each_has)": "Ga at 2.02 Å (4 O), Ga at 2.04 Å (4 O)", "Bader_charge_e": -0.81}], "moving_O's_metals": "Ga at 1.80 Å (5 O), Ga at 1.85 Å (4 O), Ga at 2.28 Å (5 O)", "atoms_within_3.5_Å_of_the_moving_O_xyz": "O 0.00 0.00 0.00; Ga -0.57 1.39 -1.00; Ga -0.65 -1.73 -0.06; Ga 0.48 1.42 1.72; O 0.92 -2.19 0.81; F -1.22 -1.15 -1.91; O -0.18 2.52 0.41; O 1.99 0.47 1.57; O 1.18 1.46 -1.96; Ga 1.48 -0.32 -2.30; O -2.25 -1.42 0.90; O -2.54 1.29 -0.43; Ga 2.61 -1.09 0.59; O 2.96 -0.65 -1.23; Ga -3.32 0.09 0.69; O 1.12 -2.23 -2.36; O -1.31 1.77 -2.69; O -0.33 0.92 3.35", "imaginary_wavenumber_cm⁻¹": 154}, "end": {"it_is": "a fluoride ion", "its_anions": [{"atom": "F", "its_metals_(and_how_many_O_each_has)": "Ga at 2.07 Å (4 O), Ga at 2.16 Å (4 O), Ga at 2.24 Å (4 O)", "Bader_charge_e": -0.81}]}, "end_over_the_start_eV": {"r²SCAN": -0.57, "HSE06": -0.6, "DD-PBE0": -0.63, "HISS": -0.69, "HSE06, relaxed": -0.61}, "barrier_eV": {"r²SCAN": 0.38, "HSE06": 0.36, "DD-PBE0": 0.35, "HISS": 0.31, "HSE06, relaxed": 0.37}, "barrier's_range_across_methods": {"eV": 0.07, "percent_of_their_mean": 19}, "repeats": [{"method": "Exact exchange with RPA correlation in our DFT code, on r²SCAN's orbitals, with a screening cutoff of 200 eV and at the same k-point and structures. The program warns of so coarse a mesh, but in one InGaZnO₄ cell a 2×2×2 one moved a level and two barriers of vacancies or H by under 0.01 eV (about 1% of a barrier).", "barrier_eV": 0.37}], "zero-point_change_eV": 0.0, "other_saddles_that_slow_it": [{"over_r²SCAN's_highest_eV": {"r²SCAN": -0.13, "HSE06": -0.11, "DD-PBE0": -0.08, "HISS": -0.03}, "imaginary_wavenumber_cm⁻¹": 146, "zero-point_change_eV": -0.01, "prefactor_THz": {"100 °C": 3.8, "250 °C": 3.8, "400 °C": 3.8}}], "rates": {"100 °C": {"prefactor_THz": 9.0, "log10_of_the_rate_per_second": {"r²SCAN": 7.8, "HSE06": 8.0, "DD-PBE0": 8.2, "HISS": 8.4, "HSE06, relaxed": 8.0}, "range_in_decades": 0.6}, "250 °C": {"prefactor_THz": 10.0, "log10_of_the_rate_per_second": {"r²SCAN": 9.3, "HSE06": 9.4, "DD-PBE0": 9.5, "HISS": 9.6, "HSE06, relaxed": 9.4}, "range_in_decades": 0.3}, "400 °C": {"prefactor_THz": 11.0, "log10_of_the_rate_per_second": {"r²SCAN": 10.1, "HSE06": 10.2, "DD-PBE0": 10.2, "HISS": 10.2, "HSE06, relaxed": 10.1}, "range_in_decades": 0.2}}, "notes": ["Its rates count the other saddle given too, while the barrier and the prefactor beside them are those of r²SCAN's highest alone. A height over it is from single points at both saddles, as the search left them, with spin tested only at a narrow gap. Relaxed HSE06 takes HSE06's."]}], "barriers_of_the_other_hops_that_were_found,_in_r²SCAN_at_the_lower_cutoff_eV": [3.18], "notes": ["r²SCAN's search also met a minimum 1.36 eV under the start, with the defect 2.9 Å away and 3 of the atoms moved by over 0.5 Å."]}], "note_on_the_runs": "A run of rough relaxations has up to four, with the time of all and the steps of the longest.", "run_times": ["rough r²SCAN relaxations of a search, in our DFT code, 5 runs (180 atoms): 228 to 784 s each on 4 vCPUs (AMD EPYC).", "rough r²SCAN bands, with their saddles and descents, in our DFT code, 12 runs (180 atoms): 395 to 4,490 s each on 4 vCPUs (AMD EPYC, Intel Xeon).", "r²SCAN saddle search and single point, in our DFT code (180 atoms): 371 s on 8 vCPUs (Intel Xeon).", "single points in HSE06, DD-PBE0, HISS, with the search for lower states, in our DFT code, 2 runs (180 atoms): 651 to 716 s each on 16 vCPUs (AMD EPYC).", "HSE06 saddle search and single point, in our DFT code (180 atoms): 595 s on 16 vCPUs (AMD EPYC).", "r²SCAN relaxation and single point, in our DFT code (180 atoms): 499 s on 8 vCPUs (Intel Xeon).", "HSE06 relaxation and single point, in our DFT code (180 atoms): 458 s on 16 vCPUs (AMD EPYC).", "the whole cell's rough r²SCAN force constants, by finite differences, in our DFT code, 3 runs (180 atoms): 230 to 236 s each on one H100.", "single point with r²SCAN, then the RPA, in our DFT code, 2 runs (180 atoms): 88 to 90 s each on one H100.", "single points in r²SCAN, HSE06, DD-PBE0, HISS, with the search for lower states, in our DFT code, 2 runs (180 atoms): 39 to 44 s each on one H100."]}